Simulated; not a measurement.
{"series": "Pairs of an interstitial Ga with a defect on a site of N in wurtzite GaN, at the charge +3", "what_changes": "the partner", "about": "These values are gathered from the members' own records, and the series may have further members that aren't given here. A pair of members is compared in the methods that have both. The methods disagree on it if two put it in opposite orders, each by more than any stated margin, and it's otherwise too close to tell if one is within that margin. Signs are counted likewise. A percentage is null where the mean size is within the margin. Agreement between methods doesn't show that they're right.", "quantities": [{"quantity": "the relaxation volume with the Fermi level tied to the conduction band's edge, in Å³", "methods_and_checks": ["Plane-wave PAW DFT, from supercells' stresses, with each method on its own lattice. Against measurements, and as a share of their mean size, HSE06 missed the volumes of 12 dopants in Si, Ge, GaAs and diamond by 20% on average, the pressure shifts of 16 levels in Si, Ge, GaAs and InP by 19%, and the traceless dipoles of 6 defects in Si and diamond by 26%, with every clear sign right. Most of those levels' shifts are largely the band's own. No other host was checked, and so no oxide or nitride."], "members": [{"member": "As on a site of N", "HSE06": 50.0, "DD-r²SCAN": 48.9, "r²SCAN": 49.5}, {"member": "P on a site of N", "HSE06": 47.1, "DD-r²SCAN": 46.2, "r²SCAN": 46.7}], "agreement": {"margin": 0.7, "all methods": {"on_each_member's_sign": {"agree": 2, "disagree": 0}, "on_each_pair's_order": {"agree": 1, "disagree": 0}}, "DD-r²SCAN against HSE06": {"on_each_member's_sign": {"agree": 2, "disagree": 0}, "on_each_pair's_order": {"agree": 1, "disagree": 0}, "mean_difference": -1.0, "mean_absolute_difference_as_percent_of_the_mean_size": 2.1, "mean_absolute_difference_in_changes_between_members_as_percent_of_their_mean_size": 6.9}, "r²SCAN against HSE06": {"on_each_member's_sign": {"agree": 2, "disagree": 0}, "on_each_pair's_order": {"agree": 1, "disagree": 0}, "mean_difference": -0.45, "mean_absolute_difference_as_percent_of_the_mean_size": 0.9, "mean_absolute_difference_in_changes_between_members_as_percent_of_their_mean_size": 3.4}}}]}